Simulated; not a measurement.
{"series": "The ideal strength of zinc-blende crystals in uniaxial strain normal to (1 1 0)", "what_changes": "the crystal", "about": "These values are gathered from the members' own records, and the series may have further members that aren't given here. A pair of members is compared in the methods that have both. The methods disagree on it if two put it in opposite orders, each by more than any stated margin, and it's otherwise too close to tell if one is within that margin. Signs are counted likewise. A percentage is null where the mean size is within the margin. Agreement between methods doesn't show that they're right.", "quantities": [{"quantity": "the peak stress, in GPa", "methods_and_checks": ["The ideal strength is the first peak of the true stress against the engineering strain, along a path that keeps the cell's periodicity and the symmetry that the load leaves. It is an upper bound for a crystal with no defects, and real ones usually fail far below it. Each functional followed its own path in VASP 6.6.1 (a patched build), but any value of HSE06's is an estimate from a single point. Values of this sort haven't been checked against measurements."], "members": [{"member": "zinc-blende BAs", "r2SCAN": 33.7, "PBEsol": 34.0, "RPBE": 29.7, "HSE06": 36.7}, {"member": "zinc-blende AlAs", "r2SCAN": 16.9, "PBEsol": 16.0, "RPBE": 13.9, "HSE06": 17.1}, {"member": "zinc-blende SiC", "r2SCAN": 57.4, "PBEsol": 55.7, "RPBE": 51.2, "HSE06": 60.5}, {"member": "zinc-blende GaAs", "r2SCAN": 14.8, "PBEsol": 14.3, "RPBE": 11.2, "HSE06": 15.0}, {"member": "zinc-blende GaSb", "r2SCAN": 11.0, "PBEsol": 10.8, "RPBE": 8.2, "HSE06": 11.3}, {"member": "zinc-blende CdTe", "note": "In r²SCAN the path becomes unstable at about 16.1% strain and 6.47 GPa, which is 94% of its highest stress, by a soft phonon at q = (0, 0, 1). Beyond that the crystal would leave this path. It may fail there, or turn into a less symmetric form that carries more, which wasn't followed.", "r2SCAN": 6.88, "PBEsol": 7.17, "RPBE": 4.75, "HSE06": 6.67}, {"member": "zinc-blende InP", "r2SCAN": 13.6, "PBEsol": 13.4, "RPBE": 10.5, "HSE06": 13.9}, {"member": "zinc-blende InAs", "r2SCAN": 11.3, "PBEsol": 11.1, "RPBE": 8.4, "HSE06": 11.4}], "agreement": {"margin": 0.2, "all methods": {"on_each_member's_sign": {"agree": 8, "disagree": 0}, "on_each_pair's_order": {"agree": 27, "disagree": 0, "too_close_to_tell": 1}}, "PBEsol against r2SCAN": {"on_each_member's_sign": {"agree": 8, "disagree": 0}, "on_each_pair's_order": {"agree": 28, "disagree": 0}, "mean_difference": -0.389, "mean_absolute_difference_as_percent_of_the_mean_size": 2.6, "mean_absolute_difference_in_changes_between_members_as_percent_of_their_mean_size": 4.3}, "RPBE against r2SCAN": {"on_each_member's_sign": {"agree": 8, "disagree": 0}, "on_each_pair's_order": {"agree": 27, "disagree": 0, "too_close_to_tell": 1}, "mean_difference": -3.47, "mean_absolute_difference_as_percent_of_the_mean_size": 16.7, "mean_absolute_difference_in_changes_between_members_as_percent_of_their_mean_size": 7.6}, "HSE06 against r2SCAN": {"on_each_member's_sign": {"agree": 8, "disagree": 0}, "on_each_pair's_order": {"agree": 27, "disagree": 0, "too_close_to_tell": 1}, "mean_difference": 0.874, "mean_absolute_difference_as_percent_of_the_mean_size": 4.5, "mean_absolute_difference_in_changes_between_members_as_percent_of_their_mean_size": 7.8}}}, {"quantity": "the strain at the peak, in per cent", "methods_and_checks": ["The ideal strength is the first peak of the true stress against the engineering strain, along a path that keeps the cell's periodicity and the symmetry that the load leaves. It is an upper bound for a crystal with no defects, and real ones usually fail far below it. Each functional followed its own path in VASP 6.6.1 (a patched build), but any value of HSE06's is an estimate from a single point. Values of this sort haven't been checked against measurements."], "members": [{"member": "zinc-blende BAs", "r2SCAN": 24.0, "PBEsol": 24.0, "RPBE": 24.0}, {"member": "zinc-blende AlAs", "r2SCAN": 27.0, "PBEsol": 27.0, "RPBE": 27.0}, {"member": "zinc-blende SiC", "r2SCAN": 27.0, "PBEsol": 27.0, "RPBE": 24.0}, {"member": "zinc-blende GaAs", "r2SCAN": 24.0, "PBEsol": 24.0, "RPBE": 24.0}, {"member": "zinc-blende GaSb", "r2SCAN": 24.0, "PBEsol": 27.0, "RPBE": 24.0}, {"member": "zinc-blende CdTe", "note": "In r²SCAN the path becomes unstable at about 16.1% strain and 6.47 GPa, which is 94% of its highest stress, by a soft phonon at q = (0, 0, 1). Beyond that the crystal would leave this path. It may fail there, or turn into a less symmetric form that carries more, which wasn't followed.", "r2SCAN": 21.0, "PBEsol": 21.0, "RPBE": 18.0}, {"member": "zinc-blende InP", "r2SCAN": 24.0, "PBEsol": 24.0, "RPBE": 24.0}, {"member": "zinc-blende InAs", "r2SCAN": 24.0, "PBEsol": 24.0, "RPBE": 24.0}], "agreement": {"margin": 2.0, "all methods": {"on_each_member's_sign": {"agree": 8, "disagree": 0}, "on_each_pair's_order": {"agree": 11, "disagree": 0, "too_close_to_tell": 17}}, "PBEsol against r2SCAN": {"on_each_member's_sign": {"agree": 8, "disagree": 0}, "on_each_pair's_order": {"agree": 15, "disagree": 0, "too_close_to_tell": 13}, "mean_difference": 0.375, "mean_absolute_difference_as_percent_of_the_mean_size": 1.5, "mean_absolute_difference_in_changes_between_members_as_percent_of_their_mean_size": 36.8}, "RPBE against r2SCAN": {"on_each_member's_sign": {"agree": 8, "disagree": 0}, "on_each_pair's_order": {"agree": 12, "disagree": 0, "too_close_to_tell": 16}, "mean_difference": -0.75, "mean_absolute_difference_as_percent_of_the_mean_size": 3.1, "mean_absolute_difference_in_changes_between_members_as_percent_of_their_mean_size": 63.2}}}]}